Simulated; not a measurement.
{"material": "P6/mmm YSi₂(10-11) on I-42d CuGaSe₂(110)", "family": "metals on semiconductors and insulators", "design": {"substrate": "CuGaSe2", "film": "YSi2 P6/mmm", "fit": 1}, "method": "One abrupt interface between two stoichiometric slabs in vacuum, at 0 K, with the film strained to the substrate. Indices are on the axes of each space group's standard setting. Each crystal was relaxed beforehand in r²SCAN+rVV10 in VASP. The learned potential PET-MAD ranked its faces and endings, and with D3 chose the arrangement, and but for magnetic metals and some other magnets set the film's thinning and inner displacements and each slab's far face, which DFT holds as they are. r²SCAN+rVV10 in our DFT code (PAW, 480 eV, dipole correction) relaxed up to 6 Å on each side of the interface, and the same atoms of each slab alone, for up to three pairs of endings. The values are those of the pair with the highest work of separation less the cost of its two cuts, which is the potential's. Band edges are those of the unstrained bulk crystals in HSE06, plus any spin–orbit shift from r²SCAN in VASP, lined up by the atoms' potentials in each slab's middle, and followed to the interface along any field there.", "check_against_measurements": {"summary": "The barriers were compared with published measurements on 249 pairs, whatever face was measured and with a pair's two barriers related by its measured gap, and were 0.45 eV off for electrons and 0.53 for holes (root mean square), with the largest misses on wide gaps. Their differences between two substrates under one metal beat predicting none, though for electrons only narrowly without the gaps of over 5 eV, but those between two metals on one substrate didn't: they were 0.44 eV off against 0.38, though 70% of those measured at 0.2 eV or more had the right sign. The works were compared with those of 62 pairs, mostly from liquid drops on ceramics or glass and then raised by 28% (the median by which the solid metals' calculated surface energies exceed their liquids' measured surface tensions), and were 0.76 J/m² too high on average, most of all on nitrides, SiC and diamond, and their differences were worse than predicting none (1.04 against 0.54 J/m²). The dipole is unchecked. Where two metals' barriers were calculated to differ by 0.65 eV or more, the measured difference was typically a third of that, so a ranking of metals is the calculation's, and may not hold in real contacts. The 25 electron barriers that were calculated at 0.6 eV or less, with 1.5 eV or more for holes, were 0.5 eV too low on average. About a fifth of the library was added after this comparison: most of its magnets, ordered alloys and semimetals, every crystal of over 24 atoms, and those with Pr, Nd or a noble gas. Eleven electron barriers with those metals, seven of them Cr's, were then 0.77 eV off, or 0.43 without Cr on BN, which was 2.2 eV too low. Three more were stopped unfinished.", "properties": {"electron barrier": {"bar": "missed, with an error in a change of substrate of 0.63 eV, against a bar of 0.40 and 1.31 for predicting no change", "least_change_taken_as_resolved": "0.65 eV"}, "hole barrier": {"bar": "missed, with an error in a change of substrate of 0.80 eV, against a bar of 0.40 and 1.71 for predicting no change", "least_change_taken_as_resolved": "0.8 eV"}}, "failed": {"a barrier's change between two metals on one substrate": "an error of 0.44 eV, against a bar of 0.40 and 0.38 for predicting no change", "work of separation": "an error in a change of 1.04 J/m², against a bar of 0.45 and 0.54 for predicting no change"}}, "known_limit": "Against measurements of liquid metals on crystals with a gap, this method's works of separation did worse than predicting no change. They are those of ideal, clean faces, and can be many times the measured ones, above all on diamond, SiC and nitrides. Our DFT code often warns that a k-mesh, which is shifted off Γ, lacks the crystal's symmetry. For 107 bulk crystals with that warning, the HSE06 gaps were within 0.1 eV of VASP's. Its effect on the slabs is untested.", "warnings": ["Nothing tests whether the two crystals would react, or whether this interface could be grown. Other faces, endings or oxygen contents can give very different values."], "substrate": {"formula": "CuGaSe2", "space_group": "I-42d", "lattice_lengths_A": [5.594, 5.594, 11.04], "face": "(110)", "cells_in_the_ending": 1, "outer_planes_before_relaxing": "CuGaSe₂, CuGaSe₂ at 2.0 Å", "hse06_gap_eV": 1.36, "r2scan_rvv10_gap_without_spin_orbit_coupling_eV": 0.59, "spin_orbit_coupling_included": true, "bare_ionisation_energy_eV": 5.6, "bare_electron_affinity_eV": 4.23}, "film": {"formula": "YSi2", "space_group": "P6/mmm", "lattice_lengths_A": [4.067, 4.067, 3.975], "face": "(10-11)", "cells_in_the_ending": 1, "outer_planes_before_relaxing": "Si, Y at 0.4 Å, Si at 0.9 Å, Si at 2.6 Å", "note": "The lattice lengths are the unstrained crystal's, and the bare levels the strained film's.", "bare_work_function_eV": 4.11}, "fit": "4 cells of YSi₂(10-11) on 2 of CuGaSe₂(110), with [1-210] along [1-10], in 87.3 Å² and 156 atoms; the film is strained by +3.9% and −2.7% in the plane and +0.5% along its normal", "values": {"electron_barrier_eV": 0.54, "hole_barrier_eV": 0.82, "work_of_separation_J_per_m2": 1.14, "shortest_distance_across_A": 2.33, "interface_dipole_eV": -0.66}, "standard_errors": {}, "definitions": {"electron_barrier_eV": "The substrate's conduction edge less the Fermi level.", "hole_barrier_eV": "The Fermi level less the substrate's valence edge.", "work_of_separation_J_per_m2": "The energy to part the interface into two relaxed slabs, with the film still strained.", "shortest_distance_across_A": "The shortest distance between an atom of the substrate and one of the film.", "interface_dipole_eV": "How far joining raises the film's levels against the substrate's, from where a common vacuum level puts them."}, "search": ["the learned potential PET-MAD, with D3's dispersion, relaxed 32 placings, and has a work of separation of 1.19 J/m² for this one", "CuGaSe₂ ends, before relaxing and in one cell of its face, in CuGaSe₂, CuGaSe₂ at 2.0 Å", "YSi₂ ends, before relaxing and in one cell of its face, in Si, Y at 0.4 Å, Si at 0.9 Å, Si at 2.6 Å"], "other_endings": [], "bonding": "shortest distance across 2.33 Å (Si–Cu, the film's atom first); contacts within 1.17 times their covalent radii and 0.7 Å of both atoms' shortest: Si–Cu 3.4 per nm² at 2.33–2.50 Å, Si–Ga 2.3 per nm² at 2.42–2.48 Å, Y–Se 6.9 per nm² at 2.88–3.63 Å", "structure": {"cell_A": [[4.608, 6.431, 0.0], [-8.974, 6.431, 0.0], [0.0, 0.0, 50.4]], "symbols": "Se Cu Ga Se Se Cu Ga Se Se Cu Ga Se Se Cu Ga Se Se Cu Ga Se Se Cu Ga Se Se Cu Ga Se Se Cu Ga Se Se Cu Ga Se Se Cu Ga Se Se Cu Ga Se Se Cu Ga Se Se Cu Ga Se Se Cu Ga Se Se Cu Ga Se Se Cu Ga Se Se Cu Ga Se Se Cu Ga Se Se Cu Ga Se Se Cu Ga Se Se Cu Ga Se Se Cu Ga Se Se Cu Ga Se Se Cu Ga Se Si Y Si Si Y Si Si Y Si Si Y Si Si Y Si Si Y Si Si Y Si Si Y Si Si Y Si Si Y Si Si Y Si Si Y Si Si Y Si Si Y Si Si Y Si Si Y Si Si Y Si Si Y Si Si Y Si Si Y Si", "substrate_atoms": 96, "positions_from_the_learned_potential_A": [[-1.15, 5.7, 7.71], [-3.68, 9.84, 8.31], [-5.9, 6.82, 8.28], [-5.58, 8.9, 7.36], [0.1, 2.42, 9.72], [-6.47, 9.46, 9.51], [-2.25, 6.43, 9.7], [2.31, 5.52, 9.71], [-5.54, 8.83, 11.65], [-5.59, 6.42, 11.66], [-3.25, 9.66, 11.67], [-1.07, 5.65, 11.69], [2.34, 5.64, 13.64], [-2.18, 6.43, 13.65], [2.3, 3.22, 13.65], [0.02, 2.4, 13.67], [-1.07, 5.61, 15.62], [-3.27, 9.65, 15.63], [-5.58, 6.43, 15.63], [-5.54, 8.85, 15.65], [0.04, 2.42, 17.59], [2.3, 3.22, 17.61], [-2.18, 6.43, 17.61], [2.33, 5.61, 17.62], [-5.56, 8.83, 19.57], [-5.58, 6.43, 19.59], [-3.27, 9.65, 19.59], [-1.05, 5.64, 19.6], [2.34, 5.64, 21.55], [-2.18, 6.43, 21.56], [2.3, 3.22, 21.56], [0.02, 2.4, 21.58], [-1.07, 5.61, 23.53], [-3.27, 9.65, 23.54], [-5.58, 6.43, 23.54], [-5.54, 8.85, 23.56], [0.04, 2.4, 25.49], [-6.68, 9.61, 25.51], [-2.19, 6.44, 25.51], [2.33, 5.58, 25.5], [-5.54, 8.77, 27.44], [-5.64, 6.37, 27.52], [-3.3, 9.64, 27.47], [-1.07, 5.64, 27.52], [2.29, 5.79, 29.4], [-8.93, 6.42, 29.92], [-6.36, 9.84, 29.44], [0.23, 2.45, 29.39], [-7.94, 5.7, 7.71], [-1.49, 3.41, 8.31], [0.89, 6.82, 8.28], [-3.4, 2.47, 7.36], [-2.09, 8.85, 9.72], [0.32, 9.46, 9.51], [4.54, 6.43, 9.7], [-4.49, 5.52, 9.71], [1.25, 8.83, 11.65], [1.21, 6.42, 11.66], [-1.07, 3.23, 11.67], [-7.86, 5.65, 11.69], [-4.45, 5.64, 13.64], [-0.0, 0.0, 13.65], [0.12, 9.65, 13.65], [-2.16, 8.83, 13.67], [-3.25, 12.05, 15.62], [-1.09, 3.22, 15.63], [1.21, 6.43, 15.63], [-3.36, 2.42, 15.65], [-2.14, 8.85, 17.59], [-4.49, 3.22, 17.61], [-0.0, 0.0, 17.61], [-4.47, 5.61, 17.62], [1.23, 8.83, 19.57], [1.21, 6.43, 19.59], [-1.09, 3.22, 19.59], [-7.84, 5.64, 19.6], [-4.45, 5.64, 21.55], [-0.0, 0.0, 21.56], [-4.49, 3.22, 21.56], [-2.16, 8.83, 21.58], [-3.25, 12.05, 23.53], [-1.09, 3.22, 23.54], [1.21, 6.43, 23.54], [-3.36, 2.42, 23.56], [-2.13, 8.87, 25.5], [-4.5, 3.26, 25.47], [-4.36, 12.84, 25.56], [-4.48, 5.64, 25.55], [1.28, 8.81, 27.36], [1.18, 6.43, 27.4], [-1.06, 3.21, 27.48], [-3.31, 12.06, 27.63], [-4.65, 5.44, 29.49], [-2.34, 6.2, 29.49], [0.2, 9.44, 29.4], [-2.19, 8.71, 29.42], [-2.4, 3.25, 43.04], [-0.67, 9.31, 42.35], [1.93, 7.44, 42.33], [-4.96, 5.08, 40.3], [-2.29, 3.17, 39.89], [-0.73, 9.35, 39.44], [0.6, 8.4, 37.71], [-4.75, 4.93, 37.26], [-2.16, 3.08, 36.81], [-0.82, 2.09, 35.11], [0.72, 8.35, 34.7], [-4.61, 4.83, 34.17], [-3.19, 3.94, 32.53], [-4.1, 6.83, 31.98], [0.91, 8.34, 31.43], [-3.44, 11.29, 43.04], [2.66, 4.49, 42.35], [-3.71, 9.05, 42.33], [2.98, 6.69, 40.3], [-3.32, 11.21, 39.89], [2.6, 4.53, 39.44], [-5.04, 10.01, 37.71], [3.19, 6.54, 37.26], [-3.19, 11.12, 36.81], [-1.87, 10.16, 35.06], [-4.95, 9.89, 34.65], [3.36, 6.41, 34.11], [-4.42, 11.89, 32.28], [-0.78, 2.17, 32.09], [-4.89, 9.66, 31.42], [-0.1, 6.47, 43.04], [-2.98, 6.09, 42.35], [-0.37, 4.23, 42.33], [-2.66, 8.3, 40.3], [0.01, 6.39, 39.89], [-3.04, 6.14, 39.44], [-1.71, 5.19, 37.71], [-2.45, 8.15, 37.26], [0.14, 6.29, 36.81], [1.51, 5.36, 35.11], [-1.55, 5.14, 34.68], [-2.31, 8.06, 34.14], [-0.96, 7.18, 32.44], [-1.89, 10.17, 32.01], [-1.47, 5.13, 31.37], [-5.74, 8.08, 43.04], [0.36, 1.27, 42.35], [-6.01, 5.84, 42.33], [0.68, 3.47, 40.3], [-5.63, 8.0, 39.89], [0.3, 1.32, 39.44], [-7.35, 6.79, 37.71], [0.89, 3.32, 37.26], [-5.5, 7.9, 36.81], [-4.16, 6.95, 35.06], [-7.26, 6.66, 34.64], [1.0, 3.25, 34.23], [-6.75, 8.69, 32.49], [1.46, 5.38, 32.09], [-7.12, 6.58, 31.45]], "relaxed_positions_A": [[-1.15, 5.7, 7.71], [-3.68, 9.84, 8.31], [-5.9, 6.82, 8.28], [-5.58, 8.9, 7.36], [0.1, 2.42, 9.72], [-6.47, 9.46, 9.51], [-2.25, 6.43, 9.7], [2.31, 5.52, 9.71], [-5.54, 8.83, 11.65], [-5.59, 6.42, 11.66], [-3.25, 9.66, 11.67], [-1.07, 5.65, 11.69], [2.34, 5.64, 13.64], [-2.18, 6.43, 13.65], [2.3, 3.22, 13.65], [0.02, 2.4, 13.67], [-1.07, 5.61, 15.62], [-3.27, 9.65, 15.63], [-5.58, 6.43, 15.63], [-5.54, 8.85, 15.65], [0.04, 2.42, 17.59], [2.3, 3.22, 17.61], [-2.18, 6.43, 17.61], [2.33, 5.61, 17.62], [-5.56, 8.83, 19.57], [-5.58, 6.43, 19.59], [-3.27, 9.65, 19.59], [-1.05, 5.64, 19.6], [2.34, 5.64, 21.55], [-2.18, 6.43, 21.56], [2.3, 3.22, 21.56], [0.02, 2.4, 21.58], [-1.07, 5.61, 23.53], [-3.27, 9.65, 23.54], [-5.58, 6.43, 23.54], [-5.54, 8.85, 23.56], [0.05, 2.39, 25.48], [-6.68, 9.6, 25.52], [-2.2, 6.43, 25.52], [2.33, 5.56, 25.5], [-5.55, 8.74, 27.44], [-5.65, 6.34, 27.54], [-3.3, 9.62, 27.47], [-1.09, 5.61, 27.52], [2.28, 5.79, 29.38], [-8.99, 6.47, 29.97], [-6.35, 9.85, 29.44], [0.23, 2.43, 29.39], [-7.94, 5.7, 7.71], [-1.49, 3.41, 8.31], [0.89, 6.82, 8.28], [-3.4, 2.47, 7.36], [-2.09, 8.85, 9.72], [0.32, 9.46, 9.51], [4.54, 6.43, 9.7], [-4.49, 5.52, 9.71], [1.25, 8.83, 11.65], [1.21, 6.42, 11.66], [-1.07, 3.23, 11.67], [-7.86, 5.65, 11.69], [-4.45, 5.64, 13.64], [0.0, 0.0, 13.65], [0.12, 9.65, 13.65], [-2.16, 8.83, 13.67], [-3.25, 12.05, 15.62], [-1.09, 3.22, 15.63], [1.21, 6.43, 15.63], [-3.36, 2.42, 15.65], [-2.14, 8.85, 17.59], [-4.49, 3.22, 17.61], [0.0, 0.0, 17.61], [-4.47, 5.61, 17.62], [1.23, 8.83, 19.57], [1.21, 6.43, 19.59], [-1.09, 3.22, 19.59], [-7.84, 5.64, 19.6], [-4.45, 5.64, 21.55], [0.0, 0.0, 21.56], [-4.49, 3.22, 21.56], [-2.16, 8.83, 21.58], [-3.25, 12.05, 23.53], [-1.09, 3.22, 23.54], [1.21, 6.43, 23.54], [-3.36, 2.42, 23.56], [-2.14, 8.86, 25.49], [-4.51, 3.27, 25.47], [-4.36, 12.82, 25.57], [-4.49, 5.63, 25.55], [1.27, 8.79, 27.33], [1.15, 6.41, 27.39], [-1.07, 3.18, 27.48], [-3.32, 12.04, 27.64], [-4.68, 5.38, 29.51], [-2.37, 6.14, 29.5], [0.18, 9.38, 29.38], [-2.21, 8.65, 29.41], [-2.43, 3.33, 43.11], [-0.7, 9.39, 42.42], [1.9, 7.52, 42.4], [-4.99, 5.16, 40.38], [-2.32, 3.25, 39.97], [-0.76, 9.43, 39.51], [0.57, 8.48, 37.78], [-4.78, 5.01, 37.34], [-2.19, 3.16, 36.89], [-0.85, 2.14, 35.16], [0.73, 8.41, 34.76], [-4.62, 4.9, 34.16], [-3.18, 3.96, 32.56], [-4.02, 6.86, 31.99], [0.92, 8.37, 31.44], [-3.46, 11.37, 43.11], [2.63, 4.57, 42.42], [-3.73, 9.13, 42.4], [2.96, 6.77, 40.38], [-3.35, 11.29, 39.97], [2.58, 4.61, 39.51], [-5.07, 10.09, 37.78], [3.16, 6.62, 37.34], [-3.22, 11.19, 36.89], [-1.87, 10.22, 35.1], [-4.97, 9.95, 34.71], [3.36, 6.46, 34.13], [-4.41, 11.92, 32.27], [-0.75, 2.18, 32.14], [-4.88, 9.7, 31.43], [-0.13, 6.55, 43.11], [-3.01, 6.17, 42.42], [-0.4, 4.31, 42.4], [-2.68, 8.38, 40.38], [-0.02, 6.47, 39.97], [-3.06, 6.22, 39.51], [-1.74, 5.26, 37.78], [-2.48, 8.23, 37.34], [0.12, 6.37, 36.89], [1.5, 5.42, 35.16], [-1.57, 5.21, 34.73], [-2.31, 8.12, 34.12], [-0.89, 7.2, 32.51], [-1.73, 10.18, 32.0], [-1.47, 5.16, 31.41], [-5.77, 8.15, 43.11], [0.33, 1.35, 42.42], [-6.04, 5.91, 42.4], [0.65, 3.55, 40.38], [-5.66, 8.08, 39.97], [0.27, 1.39, 39.51], [-7.37, 6.87, 37.78], [0.86, 3.4, 37.34], [-5.52, 7.98, 36.89], [-4.17, 7.02, 35.1], [-7.28, 6.72, 34.68], [0.99, 3.31, 34.25], [-6.76, 8.72, 32.51], [1.52, 5.36, 32.12], [-7.12, 6.62, 31.48]], "largest_force_eV_per_A": 0.033}, "run_times": ["structure search with the learned potential PET-MAD and D3 (156 atoms): 228 s on 16 vCPUs (AMD EPYC).", "r²SCAN+rVV10 potentials and edges of a bulk crystal in our DFT code (8 atoms): 7 s on 16 vCPUs (AMD EPYC).", "HSE06 band edges of a bulk crystal in our DFT code (8 atoms): 14 s on 16 vCPUs (AMD EPYC).", "r²SCAN+rVV10 relaxation of a slab in our DFT code, 3 runs (60 to 156 atoms): 78 to 399 s each on 16 vCPUs (AMD EPYC, Intel Xeon).", "r²SCAN+rVV10 single point of a slab in our DFT code (156 atoms): 302 s on 60 vCPUs (AMD EPYC).", "r²SCAN+rVV10 single point of a slab in our DFT code, 2 runs (60 to 96 atoms): 45 to 200 s each on 16 vCPUs (AMD EPYC, Intel Xeon)."]}